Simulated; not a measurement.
{"formula": "Hf3Au4Ge2", "space_group": "P-62m", "property": "Bader charges", "method": {"name": "r²SCAN, with Bader's analysis of the density", "program": "our DFT code", "known_error": "In our tests on over 100 crystals, our DFT code's and VASP's mean charges of an element differed by 0.01 e in the median, and by about 0.3 e at most, in perchlorates, where our DFT code's match a calculation with all the electrons."}, "notes": ["Sites are numbered by element in the order of the structure's list, and are given only where an element's atoms differ by 0.05 e or more.", "A Bader charge is not an oxidation state: in a salt it's usually smaller, and in an alloy it also counts how the atoms share the space.", "Our own script averages the atoms' charges, and gives any maximum of the density on a bond between two like atoms of a non-metal or metalloid to those atoms.", "Electrons between the atoms, as in an electride, count as an atom's unless the density has a maximum there.", "The values leave out spin–orbit coupling."], "values": {"mean_charges_e": {"Hf": 1.75, "Au": -0.91, "Ge": -0.81}, "charges_of_unlike_sites_e": {"Au1": -0.76, "Au2": -0.96}, "mean_basin_volumes_Å3": {"Hf": 14.3, "Au": 20.9, "Ge": 18.8}}, "structure": {"cell": {"a": 7.029, "c": 3.836}, "sites": [["Hf", "3f", 0.4016, 0, 0], ["Au", "1a", 0, 0, 0], ["Au", "3g", 0.719, 0, 0.5], ["Ge", "2d", "1/3", "2/3", 0.5]], "relaxed_in": "r²SCAN", "starting_structure": "a guess, made by putting other elements into another crystal's structure, and relaxing or resizing it with learned potentials"}, "ground_state": {"method": "r²SCAN", "program": "our DFT code", "energy_above_hull_meV_per_atom": 72, "magnetic_order": "none"}, "run_times": {"this_property": ["Our DFT code, r²SCAN single point with Bader charges (9 atoms, 637 k-points): 65 s on 4 vCPUs (Intel Xeon)."]}}